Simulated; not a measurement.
{"material": "Pa-3 PdAs₂(110) on Pnma LaLuO₃(001)", "family": "metals on semiconductors and insulators", "design": {"substrate": "LaLuO3", "film": "PdAs2", "fit": 1}, "method": "One abrupt interface between two stoichiometric slabs in vacuum, at 0 K, with the film strained to the substrate. Indices are on the axes of each space group's standard setting. Each crystal was relaxed beforehand in r²SCAN+rVV10 in VASP. The learned potential PET-MAD ranked its faces and endings, and with D3 chose the arrangement, and but for magnetic metals and some other magnets set the film's thinning and inner displacements and each slab's far face, which DFT holds as they are. r²SCAN+rVV10 in our DFT code (PAW, 480 eV, dipole correction) relaxed up to 6 Å on each side of the interface, and the same atoms of each slab alone, for up to three pairs of endings. The values are those of the pair with the highest work of separation less the cost of its two cuts, which is the potential's less what the bare slabs gain in DFT. Band edges are those of the unstrained bulk crystals in HSE06, plus any spin–orbit shift from r²SCAN in VASP, lined up by the atoms' potentials in each slab's middle, and followed to the interface along any field there.", "check_against_measurements": {"summary": "The barriers were compared with published measurements on 249 pairs, whatever face was measured and with a pair's two barriers related by its measured gap, and were 0.45 eV off for electrons and 0.53 for holes (root mean square), with the largest misses on wide gaps. Their differences between two substrates under one metal beat predicting none, though for electrons only narrowly without the gaps of over 5 eV, but those between two metals on one substrate didn't: they were 0.44 eV off against 0.38, though 70% of those measured at 0.2 eV or more had the right sign. The works were compared with those of 62 pairs, mostly from liquid drops on ceramics or glass and then raised by 28% (the median by which the solid metals' calculated surface energies exceed their liquids' measured surface tensions), and were 0.76 J/m² too high on average, most of all on nitrides, SiC and diamond, and their differences were worse than predicting none (1.04 against 0.54 J/m²). The dipole is unchecked. Where two metals' barriers were calculated to differ by 0.65 eV or more, the measured difference was typically a third of that, so a ranking of metals is the calculation's, and may not hold in real contacts. The 25 electron barriers that were calculated at 0.6 eV or less, with 1.5 eV or more for holes, were 0.5 eV too low on average. About a fifth of the library was added after this comparison: most of its magnets, ordered alloys and semimetals, every crystal of over 24 atoms, and those with Pr, Nd or a noble gas. Eleven electron barriers with those metals, seven of them Cr's, were then 0.77 eV off, or 0.43 without Cr on BN, which was 2.2 eV too low. Three more were stopped unfinished.", "properties": {"electron barrier": {"bar": "missed, with an error in a change of substrate of 0.63 eV, against a bar of 0.40 and 1.31 for predicting no change", "least_change_taken_as_resolved": "0.65 eV"}, "hole barrier": {"bar": "missed, with an error in a change of substrate of 0.80 eV, against a bar of 0.40 and 1.71 for predicting no change", "least_change_taken_as_resolved": "0.8 eV"}}, "failed": {"a barrier's change between two metals on one substrate": "an error of 0.44 eV, against a bar of 0.40 and 0.38 for predicting no change", "work of separation": "an error in a change of 1.04 J/m², against a bar of 0.45 and 0.54 for predicting no change"}}, "known_limit": "Against measurements of liquid metals on crystals with a gap, this method's works of separation did worse than predicting no change. They are those of ideal, clean faces, and can be many times the measured ones, above all on diamond, SiC and nitrides. Where our DFT code holds a lanthanide's 4f shell in the core, it uses pslibrary's PAW files with an added f projector. That projector was set by agreement with VASP, so a repeat in VASP isn't wholly independent.", "warnings": ["The 4f electrons of Lu are held in the core, as for a trivalent atom, by pslibrary's PAW files with an added f projector that was set by agreement with VASP.", "Nothing tests how far the two crystals would react in time, or whether this interface could be grown. Other faces, endings or oxygen contents can give very different values."], "substrate": {"formula": "LaLuO3", "space_group": "Pnma", "lattice_lengths_A": [5.956, 8.295, 5.778], "face": "(001)", "cells_in_the_ending": 1, "outer_planes_before_relaxing": "O₂, O at 0.5 Å, La₂Lu₂ at 1.1 Å, O at 1.8 Å", "on_the_relaxed_bare_face": "each element's outermost atom lies at a depth of 0.0 Å for O, 0.7 Å for La and 0.9 Å for Lu", "hse06_gap_eV": 6.56, "r2scan_rvv10_gap_without_spin_orbit_coupling_eV": 5.11, "spin_orbit_coupling_included": true, "bare_ionisation_energy_eV": 6.12, "bare_electron_affinity_eV": -0.43}, "film": {"formula": "PdAs2", "space_group": "Pa-3", "lattice_lengths_A": [6.01, 6.01, 6.01], "face": "(110)", "cells_in_the_ending": 1, "outer_planes_before_relaxing": "As, Pd₂As₂ at 1.0 Å, As₂ at 2.1 Å (the cut goes through a plane of As₂, and leaves it partly filled, with As)", "on_the_relaxed_bare_face": "each element's outermost atom lies at a depth of 0.0 Å for As and 1.1 Å for Pd", "note": "The lattice lengths are the unstrained crystal's, and the bare levels the strained film's.", "bare_work_function_eV": 4.86}, "fit": "1 cell of PdAs₂(110) on 1 of LaLuO₃(001), with [001] along [100], in 49.4 Å² and 106 atoms; the film is strained by −0.9% and −2.4% in the plane and +1.6% along its normal", "values": {"electron_barrier_eV": 4.35, "hole_barrier_eV": 2.21, "work_of_separation_J_per_m2": 1.21, "shortest_distance_across_A": 2.17, "interface_dipole_eV": 0.94}, "standard_errors": {}, "definitions": {"electron_barrier_eV": "The substrate's conduction edge less the Fermi level.", "hole_barrier_eV": "The Fermi level less the substrate's valence edge.", "work_of_separation_J_per_m2": "The energy to part the interface into two relaxed slabs, with the film still strained.", "shortest_distance_across_A": "The shortest distance between an atom of the substrate and one of the film.", "interface_dipole_eV": "How far joining raises the film's levels against the substrate's, from where a common vacuum level puts them."}, "search": ["the learned potential PET-MAD, with D3's dispersion, relaxed 32 placings, and has a work of separation of 1.44 J/m² for this one", "LaLuO₃ ends, before relaxing and in one cell of its face, in O₂, O at 0.5 Å, La₂Lu₂ at 1.1 Å, O at 1.8 Å", "PdAs₂ ends, before relaxing and in one cell of its face, in As, Pd₂As₂ at 1.0 Å, As₂ at 2.1 Å (the cut goes through a plane of As₂, and leaves it partly filled, with As)"], "other_endings": [], "bonding": "shortest distance across 2.17 Å (Pd–O, the film's atom first); contacts within 1.17 times their covalent radii and 0.7 Å of both atoms' shortest: Pd–O 4.0 per nm² at 2.17–2.18 Å, As–Lu 4.0 per nm² at 2.93–3.06 Å, As–La 6.1 per nm² at 3.20–3.60 Å", "structure": {"cell_A": [[5.956, 0.0, 0.0], [0.0, 8.295, 0.0], [0.0, 0.0, 46.08]], "symbols": "O O O La Lu Lu La O O O O O O La Lu Lu La O O O O O O La Lu Lu La O O O O O O La Lu Lu La O O O O O O La Lu Lu La O O O O O O La Lu Lu La O O O O O O La Lu Lu La O O O As Pd Pd As As As As Pd Pd As As As As Pd Pd As As As As Pd Pd As As As As Pd Pd As As As As Pd Pd As As As", "substrate_atoms": 70, "positions_from_the_learned_potential_A": [[2.16, 3.97, 6.59], [2.16, 0.17, 6.59], [0.39, 6.22, 6.98], [3.18, 2.07, 7.34], [0.2, 8.27, 7.46], [0.2, 4.17, 7.46], [2.84, 6.22, 7.17], [5.61, 2.07, 7.67], [4.22, 4.7, 8.52], [4.22, 7.74, 8.52], [1.04, 4.44, 9.34], [1.04, 7.99, 9.34], [2.7, 2.07, 9.6], [5.63, 6.22, 10.16], [3.0, 8.28, 10.26], [3.0, 4.16, 10.26], [0.31, 2.07, 10.39], [3.26, 6.22, 10.97], [4.75, 3.59, 11.44], [4.75, 0.56, 11.44], [1.8, 3.64, 12.04], [1.8, 0.51, 12.04], [0.28, 6.22, 12.5], [3.27, 2.07, 13.09], [0.0, 0.0, 13.17], [0.0, 4.15, 13.17], [2.69, 6.22, 13.25], [5.67, 2.07, 13.85], [4.15, 4.66, 14.3], [4.15, 7.78, 14.3], [1.18, 4.66, 14.93], [1.18, 7.78, 14.93], [2.7, 2.07, 15.39], [5.67, 6.22, 15.98], [2.98, 0.0, 16.06], [2.98, 4.15, 16.06], [0.29, 2.07, 16.14], [3.26, 6.22, 16.74], [4.78, 3.64, 17.19], [4.78, 0.51, 17.19], [1.8, 3.64, 17.82], [1.8, 0.51, 17.82], [0.28, 6.22, 18.28], [3.27, 2.07, 18.87], [0.0, 0.0, 18.95], [0.0, 4.15, 18.95], [2.69, 6.22, 19.03], [5.67, 2.07, 19.62], [4.15, 4.66, 20.08], [4.15, 7.78, 20.08], [1.23, 4.69, 20.66], [1.25, 7.72, 20.64], [2.72, 2.09, 21.18], [5.65, 6.22, 21.75], [2.98, 8.29, 21.85], [2.97, 4.16, 21.87], [0.31, 2.11, 22.0], [3.23, 6.23, 22.59], [4.96, 3.95, 22.75], [4.98, 0.25, 22.7], [1.79, 3.64, 23.66], [1.82, 0.55, 23.6], [0.36, 6.23, 24.15], [3.13, 2.07, 24.9], [5.86, 0.0, 24.6], [5.84, 4.15, 24.68], [2.71, 6.21, 24.86], [5.46, 2.08, 24.76], [3.85, 4.35, 25.57], [4.01, 7.99, 25.62], [4.59, 5.12, 39.49], [0.97, 1.92, 38.39], [0.78, 5.75, 38.42], [4.67, 2.9, 38.39], [3.17, 0.96, 38.68], [3.14, 5.95, 37.68], [0.19, 8.0, 37.58], [3.86, 3.95, 36.25], [3.87, 8.1, 36.5], [1.62, 2.98, 36.34], [0.17, 4.89, 36.25], [1.55, 8.08, 35.52], [4.55, 1.82, 35.2], [0.89, 6.06, 34.19], [0.88, 1.85, 34.22], [4.55, 7.05, 34.25], [3.18, 5.09, 34.18], [3.17, 1.87, 33.22], [0.19, 3.95, 33.03], [3.87, 8.09, 32.04], [3.86, 3.97, 32.03], [1.57, 7.1, 32.01], [0.2, 0.77, 32.07], [1.59, 3.99, 31.07], [4.54, 6.03, 30.8], [0.87, 1.91, 29.99], [0.9, 6.02, 29.82], [4.57, 2.89, 29.84], [3.16, 0.93, 29.94], [3.18, 6.04, 28.76], [0.04, 8.15, 28.78], [4.03, 3.9, 27.7], [3.71, 8.26, 27.77], [1.72, 2.91, 27.85], [0.34, 4.94, 27.56], [1.47, 0.47, 27.01]], "relaxed_positions_A": [[2.16, 3.97, 6.59], [2.16, 0.17, 6.59], [0.39, 6.22, 6.98], [3.18, 2.07, 7.34], [0.2, 8.27, 7.46], [0.2, 4.17, 7.46], [2.84, 6.22, 7.17], [5.61, 2.07, 7.67], [4.22, 4.7, 8.52], [4.22, 7.74, 8.52], [1.04, 4.44, 9.34], [1.04, 7.99, 9.34], [2.7, 2.07, 9.6], [5.63, 6.22, 10.16], [3.0, 8.28, 10.26], [3.0, 4.16, 10.26], [0.31, 2.07, 10.39], [3.26, 6.22, 10.97], [4.75, 3.59, 11.44], [4.75, 0.56, 11.44], [1.8, 3.64, 12.04], [1.8, 0.51, 12.04], [0.28, 6.22, 12.5], [3.27, 2.07, 13.09], [0.0, 0.0, 13.17], [0.0, 4.15, 13.17], [2.69, 6.22, 13.25], [5.67, 2.07, 13.85], [4.15, 4.66, 14.3], [4.15, 7.78, 14.3], [1.18, 4.66, 14.93], [1.18, 7.78, 14.93], [2.7, 2.07, 15.39], [5.67, 6.22, 15.98], [2.98, 0.0, 16.06], [2.98, 4.15, 16.06], [0.29, 2.07, 16.14], [3.26, 6.22, 16.74], [4.78, 3.64, 17.19], [4.78, 0.51, 17.19], [1.8, 3.64, 17.82], [1.8, 0.51, 17.82], [0.28, 6.22, 18.28], [3.27, 2.07, 18.87], [0.0, 0.0, 18.95], [0.0, 4.15, 18.95], [2.69, 6.22, 19.03], [5.67, 2.07, 19.62], [4.15, 4.66, 20.08], [4.15, 7.78, 20.08], [1.2, 4.67, 20.7], [1.22, 7.76, 20.67], [2.72, 2.09, 21.22], [5.66, 6.23, 21.75], [2.97, 8.3, 21.83], [2.97, 4.16, 21.85], [0.29, 2.11, 21.95], [3.23, 6.23, 22.55], [4.9, 3.89, 22.82], [4.91, 0.32, 22.78], [1.81, 3.68, 23.67], [1.83, 0.51, 23.61], [0.35, 6.23, 24.18], [3.2, 2.07, 24.82], [5.88, 0.02, 24.6], [5.85, 4.16, 24.67], [2.76, 6.22, 24.8], [5.53, 2.09, 24.9], [3.89, 4.35, 25.65], [4.06, 7.98, 25.68], [4.63, 5.04, 39.54], [1.02, 1.84, 38.44], [0.83, 5.67, 38.46], [4.72, 2.82, 38.43], [3.22, 0.89, 38.72], [3.19, 5.88, 37.72], [0.24, 7.93, 37.63], [3.91, 3.87, 36.29], [3.92, 8.02, 36.54], [1.67, 2.91, 36.39], [0.22, 4.82, 36.29], [1.6, 8.01, 35.56], [4.6, 1.74, 35.24], [0.94, 5.98, 34.23], [0.93, 1.77, 34.26], [4.6, 6.98, 34.29], [3.22, 5.01, 34.22], [3.21, 1.8, 33.26], [0.24, 3.87, 33.08], [3.92, 8.01, 32.09], [3.91, 3.9, 32.07], [1.63, 7.02, 32.06], [0.25, 0.69, 32.13], [1.65, 3.91, 31.12], [4.59, 5.96, 30.83], [0.93, 1.82, 30.05], [0.96, 5.92, 29.86], [4.62, 2.81, 29.89], [3.22, 0.85, 29.99], [3.21, 5.99, 28.79], [0.11, 8.07, 28.8], [4.07, 3.81, 27.76], [3.77, 8.23, 27.82], [1.76, 2.82, 27.94], [0.36, 4.8, 27.62], [1.53, 0.47, 27.02]], "largest_force_eV_per_A": 0.059}, "run_times": ["structure search with the learned potential PET-MAD and D3 (106 atoms): 152 s on 16 vCPUs (Intel Xeon).", "r²SCAN+rVV10 potentials and edges of a bulk crystal in our DFT code (20 atoms): 13 s on 16 vCPUs (AMD EPYC).", "HSE06 band edges of a bulk crystal in our DFT code (20 atoms): 108 s on 60 vCPUs (AMD EPYC).", "r²SCAN+rVV10 relaxation of a slab in our DFT code, 2 runs (70 to 106 atoms): 298 to 2,198 s each on 16 vCPUs (Intel Xeon).", "r²SCAN+rVV10 single point of a slab in our DFT code, 2 runs (70 to 106 atoms): 259 to 2,282 s each on 16 vCPUs (Intel Xeon).", "r²SCAN+rVV10 relaxation of a slab in our DFT code (36 atoms): 65 s on 16 vCPUs (Intel Xeon).", "r²SCAN+rVV10 single point of a slab in our DFT code (36 atoms): 55 s on 16 vCPUs (Intel Xeon)."]}